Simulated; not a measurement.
{"material": "Pnma Ba₅P₄(010) on P6₃mc InN(11-20)", "family": "junctions of semiconductors and insulators", "design": {"substrate": "InN", "film": "Ba5P4", "fit": 1}, "method": "Our DFT code. r²SCAN+rVV10 with PAW at 480 eV and a dipole correction, on two stoichiometric slabs that meet at one interface, in vacuum. A metal's slab is about 12 Å thick, and another's about 18 to 22 Å, or less in the densest crystals. The learned potential PET-MAD, with D3, thins the strained film, relaxes each slab's far face, and searches the placings of a few stored endings. It moves a magnetic metal, and some other magnets, only as a whole, and those thin as a usual metal does. For up to three pairs of endings, DFT then relaxes up to 6 Å on each side of the interface, with the rest of the film rigid, and the same atoms of each slab alone. The values are those of the pair with the highest work of separation less the cost of its two cuts, which is the potential's less what the bare slabs gain in DFT. Band edges are the unstrained bulk crystals' in HSE06, plus spin–orbit shifts from r²SCAN in VASP where an element is as heavy as Cu (in a magnet, only with Se, Br, Te or I). They are lined up by the atoms' potentials in each slab's middle, and followed to the interface along any field there. Where a metal's carriers enter r²SCAN's own bands, they are read just behind the relaxed atoms. The crystals were relaxed once beforehand in VASP's r²SCAN+rVV10, and PET-MAD ranked their faces.", "check_against_measurements": {"summary": "The valence offsets were compared with published measurements on 103 pairs, whatever face was measured, and the conduction offsets on 40, many of them derived from measured gaps. They were 0.91 and 0.93 eV off (root mean square). Half of the valence offsets were within 0.38 eV, but 19 missed by over 1 eV, and the worst by 3.9 eV. Sorted afterwards, those with a face that is said to be made neutral by a partly filled plane, or with a warning of a field, did no better than predicting no change, and those with a gap of over 6 eV were about 1.2 eV off. The work and the dipole are unchecked. About a fifth of the library was added after this comparison: most of its magnets, ordered alloys and semimetals, every crystal of over 24 atoms, and those with Pr, Nd or a noble gas.", "properties": {"valence offset": {"bar": "missed, with a mean error in a change of 0.92 eV, against a bar of 0.35 and 1.76 for predicting no change", "least_change_taken_as_resolved": "0.95 eV"}, "conduction offset": {"bar": "missed, with a mean error in a change of 0.70 eV, against a bar of 0.35 and 1.42 for predicting no change", "least_change_taken_as_resolved": "0.95 eV"}}}, "no_result": "The band edges of bulk Ba₅P₄ couldn't be calculated, so no DFT was run on the interface. The electrons did not reach self-consistency.", "run_times": ["r²SCAN+rVV10 potentials and edges of a bulk crystal in our DFT code, 2 runs (4 to 36 atoms): 4 to 35 s each on 16 vCPUs (AMD EPYC, Intel Xeon).", "HSE06 band edges of a bulk crystal in our DFT code (4 atoms): 6 s on 16 vCPUs (AMD EPYC).", "HSE06 band edges of a bulk crystal in our DFT code (36 atoms): 22 s on 60 vCPUs (AMD EPYC).", "structure search with the learned potential PET-MAD and D3 (158 atoms): 401 s on 16 vCPUs (AMD EPYC)."]}